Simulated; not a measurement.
{"formula": "Y2Ru3RhSi4", "space_group": "P-4m2", "property": "plasma frequency and Fermi velocity", "method": {"name": "r²SCAN", "program": "The DFT code and BoltzTraP2 26.3.1", "known_error": "In our tests on 28 metals, its plasma frequencies missed the measured ones by 13% in the median and were mostly too high, most of all in the magnets Fe and FeSn, at 1.7 and 2.6 times the measured."}, "notes": ["BoltzTraP2 interpolated the bands from 126 irreducible k-points. The sums over the Fermi surface are at 300 K, without spin–orbit coupling. The plasma frequency is Drude's, unscreened. All electrons are taken to have one mean free path λ, which isn't calculated. Correlations that make electrons heavier are left out."], "values": {"plasma_frequency_eV": 4.57, "rms_fermi_velocity_1e5_m_per_s": 5.83, "resistivity_times_mean_free_path_1e-16_ohm_m2": 14.7, "lowest_plasma_frequency_eV": 4.06, "highest_plasma_frequency_eV": 5.46, "resistivity_times_mean_free_path_along_best_axis_1e-16_ohm_m2": 11.2, "resistivity_times_mean_free_path_along_worst_axis_1e-16_ohm_m2": 17.3}, "structure": {"cell": {"a": 4.133, "c": 9.642}, "sites": [["Y", "2g", 0, 0.5, 0.2462], ["Ru", "1a", 0, 0, 0], ["Ru", "1b", 0.5, 0.5, 0], ["Ru", "1c", 0.5, 0.5, 0.5], ["Rh", "1d", 0, 0, 0.5], ["Si", "2g", 0, 0.5, 0.6215], ["Si", "2g", 0, 0.5, 0.8823]], "relaxed_in": "r²SCAN", "starting_structure": "a guess, made by putting other elements into another crystal's structure, and relaxing or resizing it with learned potentials"}, "ground_state": {"method": "r²SCAN", "program": "dft", "energy_above_hull_meV_per_atom": 0, "magnetic_order": "none"}, "notes_on_the_results": {"notes": ["The plasma frequency is 4.06 eV in the ab plane and 5.46 along c, with a root mean square of 4.57. On their own k-mesh, these sums have 0.39 states per eV and atom at the Fermi level.", "The resistivity times λ is 17.3 × 10⁻¹⁶ Ω m² in the ab plane and 11.2 along c, with a harmonic mean of 14.7."]}, "run_times": {"this_property": ["r²SCAN single point with band energies (10 atoms, 256 k-points, bands at 56 k-points): 20 s on 4 vCPUs (AMD EPYC).", "r²SCAN single point with band energies, 2 runs (10 atoms, 256 k-points): 11 s (bands at 126 k-points) and 21 s (bands at 320 k-points) on 16 vCPUs (AMD EPYC).", "BoltzTraP2, band interpolation and Boltzmann transport, 2 runs (10 atoms): 5 s (7 bands, 56 irreducible k-points) and 6 s (9 bands, 126 irreducible k-points) on 4 vCPUs (AMD EPYC).", "Together these used 11 vCPU-minutes."]}}